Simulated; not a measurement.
{"formula": "Sr3In4", "space_group": "Immm", "property": "plasma frequency and Fermi velocity", "method": {"name": "r²SCAN", "program": "The DFT code and BoltzTraP2 26.3.1", "known_error": "In our tests on 28 metals, its plasma frequencies missed the measured ones by 13% in the median and were mostly too high, most of all in the magnets Fe and FeSn, at 1.7 and 2.6 times the measured."}, "notes": ["BoltzTraP2 interpolated the bands from 2741 irreducible k-points. The sums over the Fermi surface are at 300 K, without spin–orbit coupling. The plasma frequency is Drude's, unscreened. All electrons are taken to have one mean free path λ, which isn't calculated. Correlations that make electrons heavier are left out."], "structure": {"cell": {"a": 4.398, "b": 4.931, "c": 21.609}, "sites": [["Sr", "2a", 0, 0, 0], ["Sr", "4j", 0.5, 0, 0.3107], ["In", "4i", 0, 0, 0.4339], ["In", "4j", 0.5, 0, 0.142]], "relaxed_in": "r²SCAN", "starting_structure": "a guess, made by putting other elements into a known structure and scaling its cell"}, "values": {"plasma_frequency_eV": 3.88, "rms_fermi_velocity_1e5_m_per_s": 6.67, "resistivity_times_mean_free_path_1e-16_ohm_m2": 23.1, "lowest_plasma_frequency_eV": 1.87, "highest_plasma_frequency_eV": 5.82, "resistivity_times_mean_free_path_along_best_axis_1e-16_ohm_m2": 11.1, "resistivity_times_mean_free_path_along_worst_axis_1e-16_ohm_m2": 79.2}, "ground_state": {"method": "r²SCAN", "program": "dft", "energy_above_hull_meV_per_atom": 33, "magnetic_order": "none"}, "notes_on_the_results": {"notes": ["The plasma frequency is 5.82 eV along a, 2.78 along b and 1.87 along c, with a root mean square of 3.88. On their own k-mesh, these sums have 0.43 states per eV and atom at the Fermi level.", "The resistivity times λ is 11.1 × 10⁻¹⁶ Ω m² along a, 37.0 along b and 79.2 along c, with a harmonic mean of 23.1."]}, "run_times": {"this_property": ["r²SCAN single point with band energies (7 atoms, 200 k-points, bands at 73 k-points): 16 s on 4 vCPUs (AMD EPYC).", "r²SCAN single point with band energies, 8 runs (7 atoms, 200 k-points): from 8 s (bands at 176 k-points) to 39 s (bands at 2,741 k-points) on 16 vCPUs (AMD EPYC), summing to 2.1 min.", "BoltzTraP2, band interpolation and Boltzmann transport, 5 runs (7 atoms, 4 bands): from 4 s (73 irreducible k-points) to 56 s (2,741 irreducible k-points) on 4 vCPUs (AMD EPYC), summing to 78 s.", "Together these used 41 vCPU-minutes."]}}